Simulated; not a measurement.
{"series": "Wet etching by OH⁻, with 3 further water molecules: M(OH)₂F–OM(OH)₃", "what_changes": "the element M", "about": "These values are gathered from the members' own records, and the series may have further members that aren't given here. A pair of members is compared in the methods that have both. The methods disagree on it if two put it in opposite orders, each by more than any stated margin, and it's otherwise too close to tell if one is within that margin. Signs are counted likewise. A percentage is null where the mean size is within the margin. Agreement between methods doesn't show that they're right.", "quantities": [{"quantity": "the free-energy barrier at 25 °C, in kJ/mol, as the largest rise from the separate reactants, their complex or an intermediate", "methods_and_checks": ["Each cluster is a free molecule, whose name gives the bond that breaks after a dash, or as atoms 1 and 2 of its SMILES, and one step's rate isn't a film's etch rate. The functionals' values are def2-TZVPD single points by PySCF 2.15.1, in SMD water unless another continuum is named, on B3LYP-D4's structures, which a learned potential proposed, and with B3LYP-D4's vibrations. Any CCSD(T) is Psi4 1.11's DLPNO, with MP2's correction to the basis limit and ωB97M-V's solvation. The separate reactants are the cluster alone, and the etchant with its waters, each at 1 mol/L but for water, which is pure. Every method's barrier is along the path whose top is the lowest found by ωB97M-V, though it may start from a minimum beside that path, and every method's highest free energy is on that same path, which needn't be the lowest by the other methods. These calculations missed their check against measurements. ωB97M-V's barriers are 13 kJ/mol (17%) off on average for molecules in water, and order 49 of 53 clearly different pairs rightly, but its differences are about as far off as the measured ones are large. Against films' etch rates it's 27 kJ/mol (30%) off for Si, Ge and their compounds, and 44 (54%) too low for metals' oxides. It orders only 24 of 35 clear pairs of films rightly, and wrongly makes nitride faster than silica in dilute HF, and Ge slower than Si in H₂O₂.", "Water's own path also runs in such a bath, so a barrier above water's doesn't mean that this etchant slows the step.", {"for": ["Sn(OH)₂F–OSn(OH)₃", "Ti(OH)₂F–OTi(OH)₃", "Zr(OH)₂F–OZr(OH)₃", "Hf(OH)₂F–OHf(OH)₃"], "about": "A metal starts with at most four neighbours here, fewer than it has in many solids, and so may react far more easily than its film. Its levels include its uptake of water, which is taken to be fast, so they aren't like for like with a nonmetal's. It can take up only the case's own few waters, which it shares with any second metal, so it may still have too few."}], "members": [{"member": "Si(OH)₂F–OSi(OH)₃", "note": "Associative.", "ωB97M-V": 41.1, "CCSD(T)": 44.3, "ωB97M-V in C-PCM": 44.3}, {"member": "Ge(OH)₂F–OGe(OH)₃", "note": "Associative.", "ωB97M-V": 57.6, "PBE0-D3(BJ)": 50.4, "r²SCAN-D4": 51.4, "LC-ωPBE-D3(BJ)": 58.2, "ωB97M-V in C-PCM": 60.6}, {"member": "Sn(OH)₂F–OSn(OH)₃", "note": "Hydrolysis.", "ωB97M-V": 47.5, "PBE0-D3(BJ)": 42.9, "r²SCAN-D4": 48.0, "LC-ωPBE-D3(BJ)": 47.3, "ωB97M-V in C-PCM": 46.7}, {"member": "Ti(OH)₂F–OTi(OH)₃", "note": "Hydrolysis.", "ωB97M-V": 35.9, "PBE0-D3(BJ)": 26.3, "r²SCAN-D4": 30.7, "LC-ωPBE-D3(BJ)": 35.6, "ωB97M-V in C-PCM": 30.3}, {"member": "Zr(OH)₂F–OZr(OH)₃", "note": "Hydrolysis.", "ωB97M-V": 51.5, "PBE0-D3(BJ)": 45.3, "r²SCAN-D4": 46.3, "LC-ωPBE-D3(BJ)": 51.9, "ωB97M-V in C-PCM": 58.8}, {"member": "Hf(OH)₂F–OHf(OH)₃", "note": "Hydrolysis.", "ωB97M-V": 56.8, "PBE0-D3(BJ)": 50.9, "r²SCAN-D4": 51.6, "LC-ωPBE-D3(BJ)": 57.5, "ωB97M-V in C-PCM": 62.9}]}, {"quantity": "the path's highest free energy above the separate reactants at 25 °C, in kJ/mol", "methods_and_checks": ["Each cluster is a free molecule, whose name gives the bond that breaks after a dash, or as atoms 1 and 2 of its SMILES, and one step's rate isn't a film's etch rate. The functionals' values are def2-TZVPD single points by PySCF 2.15.1, in SMD water unless another continuum is named, on B3LYP-D4's structures, which a learned potential proposed, and with B3LYP-D4's vibrations. Any CCSD(T) is Psi4 1.11's DLPNO, with MP2's correction to the basis limit and ωB97M-V's solvation. The separate reactants are the cluster alone, and the etchant with its waters, each at 1 mol/L but for water, which is pure. Every method's barrier is along the path whose top is the lowest found by ωB97M-V, though it may start from a minimum beside that path, and every method's highest free energy is on that same path, which needn't be the lowest by the other methods. These calculations missed their check against measurements. ωB97M-V's barriers are 13 kJ/mol (17%) off on average for molecules in water, and order 49 of 53 clearly different pairs rightly, but its differences are about as far off as the measured ones are large. Against films' etch rates it's 27 kJ/mol (30%) off for Si, Ge and their compounds, and 44 (54%) too low for metals' oxides. It orders only 24 of 35 clear pairs of films rightly, and wrongly makes nitride faster than silica in dilute HF, and Ge slower than Si in H₂O₂.", "Water's own path also runs in such a bath, so a barrier above water's doesn't mean that this etchant slows the step.", {"for": ["Sn(OH)₂F–OSn(OH)₃", "Ti(OH)₂F–OTi(OH)₃", "Zr(OH)₂F–OZr(OH)₃", "Hf(OH)₂F–OHf(OH)₃"], "about": "A metal starts with at most four neighbours here, fewer than it has in many solids, and so may react far more easily than its film. Its levels include its uptake of water, which is taken to be fast, so they aren't like for like with a nonmetal's. It can take up only the case's own few waters, which it shares with any second metal, so it may still have too few."}], "members": [{"member": "Si(OH)₂F–OSi(OH)₃", "ωB97M-V": 0.9, "PBE0-D3(BJ)": 3.6, "r²SCAN-D4": -3.1, "LC-ωPBE-D3(BJ)": 9.8, "CCSD(T)": 6.0, "ωB97M-V in C-PCM": -5.6}, {"member": "Ge(OH)₂F–OGe(OH)₃", "ωB97M-V": -12.8, "PBE0-D3(BJ)": -12.9, "r²SCAN-D4": -23.3, "LC-ωPBE-D3(BJ)": -3.0, "ωB97M-V in C-PCM": -26.9}, {"member": "Sn(OH)₂F–OSn(OH)₃", "ωB97M-V": -131.1, "PBE0-D3(BJ)": -109.4, "r²SCAN-D4": -136.4, "LC-ωPBE-D3(BJ)": -122.4, "ωB97M-V in C-PCM": -153.3}, {"member": "Ti(OH)₂F–OTi(OH)₃", "ωB97M-V": -18.4, "PBE0-D3(BJ)": -7.1, "r²SCAN-D4": -19.8, "LC-ωPBE-D3(BJ)": -8.6, "ωB97M-V in C-PCM": -34.6}, {"member": "Zr(OH)₂F–OZr(OH)₃", "ωB97M-V": -81.6, "PBE0-D3(BJ)": -52.1, "r²SCAN-D4": -74.0, "LC-ωPBE-D3(BJ)": -71.4, "ωB97M-V in C-PCM": -137.3}, {"member": "Hf(OH)₂F–OHf(OH)₃", "ωB97M-V": -108.5, "PBE0-D3(BJ)": -77.7, "r²SCAN-D4": -98.8, "LC-ωPBE-D3(BJ)": -98.8, "ωB97M-V in C-PCM": -167.2}], "agreement": {"margin": 4.0, "all methods": {"on_each_member's_sign": {"agree": 4, "disagree": 1, "too_close_to_tell": 1}, "on_each_pair's_order": {"agree": 13, "disagree": 2}}, "PBE0-D3(BJ) against ωB97M-V": {"on_each_member's_sign": {"agree": 5, "disagree": 0, "too_close_to_tell": 1}, "on_each_pair's_order": {"agree": 14, "disagree": 1}, "mean_difference": 16.0, "mean_absolute_difference_as_percent_of_the_mean_size": 27.2, "mean_absolute_difference_in_changes_between_members_as_percent_of_their_mean_size": 24.3}, "r²SCAN-D4 against ωB97M-V": {"on_each_member's_sign": {"agree": 5, "disagree": 0, "too_close_to_tell": 1}, "on_each_pair's_order": {"agree": 14, "disagree": 0, "too_close_to_tell": 1}, "mean_difference": -0.65, "mean_absolute_difference_as_percent_of_the_mean_size": 10.9, "mean_absolute_difference_in_changes_between_members_as_percent_of_their_mean_size": 14.1}, "LC-ωPBE-D3(BJ) against ωB97M-V": {"on_each_member's_sign": {"agree": 4, "disagree": 0, "too_close_to_tell": 2}, "on_each_pair's_order": {"agree": 15, "disagree": 0}, "mean_difference": 9.52, "mean_absolute_difference_as_percent_of_the_mean_size": 16.2, "mean_absolute_difference_in_changes_between_members_as_percent_of_their_mean_size": 1.0}, "ωB97M-V in C-PCM against ωB97M-V": {"on_each_member's_sign": {"agree": 5, "disagree": 0, "too_close_to_tell": 1}, "on_each_pair's_order": {"agree": 14, "disagree": 1}, "mean_difference": -28.9, "mean_absolute_difference_as_percent_of_the_mean_size": 49.1, "mean_absolute_difference_in_changes_between_members_as_percent_of_their_mean_size": 38.8}}}]}